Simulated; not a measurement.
{"material": "Cmce Ga(100) on Fm-3m NaI(100)", "family": "metals on semiconductors and insulators", "design": {"substrate": "NaI", "film": "Ga", "fit": 1}, "method": "One abrupt interface between two stoichiometric slabs in vacuum, at 0 K, with the film strained to the substrate. Indices are on the axes of each space group's standard setting. Each crystal was relaxed beforehand in r²SCAN+rVV10 in VASP. The learned potential PET-MAD ranked its faces and endings, and with D3 chose the arrangement, and but for magnetic metals and some other magnets set the film's thinning and inner displacements and each slab's far face, which DFT holds as they are. r²SCAN+rVV10 in our DFT code (PAW, 480 eV, dipole correction) relaxed up to 6 Å on each side of the interface, and the same atoms of each slab alone, for up to three pairs of endings. The values are those of the pair with the highest work of separation less the cost of its two cuts, which is the potential's less what the bare slabs gain in DFT. Band edges are those of the unstrained bulk crystals in HSE06, plus any spin–orbit shift from r²SCAN in VASP, lined up by the atoms' potentials in each slab's middle, and followed to the interface along any field there.", "check_against_measurements": {"summary": "The barriers were compared with published measurements on 249 pairs, whatever face was measured and with a pair's two barriers related by its measured gap, and were 0.45 eV off for electrons and 0.53 for holes (root mean square), with the largest misses on wide gaps. Their differences between two substrates under one metal beat predicting none, though for electrons only narrowly without the gaps of over 5 eV, but those between two metals on one substrate didn't: they were 0.44 eV off against 0.38, though 70% of those measured at 0.2 eV or more had the right sign. The works were compared with those of 62 pairs, mostly from liquid drops on ceramics or glass and then raised by 28% (the median by which the solid metals' calculated surface energies exceed their liquids' measured surface tensions), and were 0.76 J/m² too high on average, most of all on nitrides, SiC and diamond, and their differences were worse than predicting none (1.04 against 0.54 J/m²). The dipole is unchecked. Where two metals' barriers were calculated to differ by 0.65 eV or more, the measured difference was typically a third of that, so a ranking of metals is the calculation's, and may not hold in real contacts. The 25 electron barriers that were calculated at 0.6 eV or less, with 1.5 eV or more for holes, were 0.5 eV too low on average. About a fifth of the library was added after this comparison: most of its magnets, ordered alloys and semimetals, every crystal of over 24 atoms, and those with Pr, Nd or a noble gas. Eleven electron barriers with those metals, seven of them Cr's, were then 0.77 eV off, or 0.43 without Cr on BN, which was 2.2 eV too low. Three more were stopped unfinished.", "properties": {"electron barrier": {"bar": "missed, with an error in a change of substrate of 0.63 eV, against a bar of 0.40 and 1.31 for predicting no change", "least_change_taken_as_resolved": "0.65 eV"}, "hole barrier": {"bar": "missed, with an error in a change of substrate of 0.80 eV, against a bar of 0.40 and 1.71 for predicting no change", "least_change_taken_as_resolved": "0.8 eV"}}, "failed": {"a barrier's change between two metals on one substrate": "an error of 0.44 eV, against a bar of 0.40 and 0.38 for predicting no change", "work of separation": "an error in a change of 1.04 J/m², against a bar of 0.45 and 0.54 for predicting no change"}}, "known_limit": "Against measurements of liquid metals on crystals with a gap, this method's works of separation did worse than predicting no change. They are those of ideal, clean faces, and can be many times the measured ones, above all on diamond, SiC and nitrides. Our DFT code often warns that a k-mesh, which is shifted off Γ, lacks the crystal's symmetry. For 107 bulk crystals with that warning, the HSE06 gaps were within 0.1 eV of VASP's. Its effect on the slabs is untested.", "warnings": ["Nothing tests how far the two crystals would react in time, or whether this interface could be grown. Other faces, endings or oxygen contents can give very different values."], "substrate": {"formula": "NaI", "space_group": "Fm-3m", "lattice_lengths_A": [6.381, 6.381, 6.381], "face": "(100)", "cells_in_the_ending": 1, "outer_planes_before_relaxing": "NaI, NaI at 3.2 Å", "on_the_relaxed_bare_face": "each element's outermost atom lies at a depth of 0.0 Å for I and 0.2 Å for Na", "hse06_gap_eV": 4.47, "r2scan_rvv10_gap_without_spin_orbit_coupling_eV": 4.49, "spin_orbit_coupling_included": true, "bare_ionisation_energy_eV": 6.14, "bare_electron_affinity_eV": 1.67}, "film": {"formula": "Ga", "space_group": "Cmce", "lattice_lengths_A": [4.465, 7.564, 4.483], "face": "(100)", "cells_in_the_ending": 1, "outer_planes_before_relaxing": "Ga₄, Ga₄ at 2.2 Å", "note": "The lattice lengths are the unstrained crystal's, and the bare levels the strained film's.", "bare_work_function_eV": 4.49}, "fit": "3 cells of Ga(100) on 5 of NaI(100), with [001] along [011], in 101.8 Å² and 132 atoms; the film is strained by +0.7% and −0.6% in the plane and +0.2% along its normal", "values": {"electron_barrier_eV": 2.56, "hole_barrier_eV": 1.91, "work_of_separation_J_per_m2": 0.26, "shortest_distance_across_A": 3.32, "interface_dipole_eV": 0.26}, "standard_errors": {}, "definitions": {"electron_barrier_eV": "The substrate's conduction edge less the Fermi level.", "hole_barrier_eV": "The Fermi level less the substrate's valence edge.", "work_of_separation_J_per_m2": "The energy to part the interface into two relaxed slabs, with the film still strained.", "shortest_distance_across_A": "The shortest distance between an atom of the substrate and one of the film.", "interface_dipole_eV": "How far joining raises the film's levels against the substrate's, from where a common vacuum level puts them."}, "search": ["the learned potential PET-MAD, with D3's dispersion, relaxed 32 placings, and has a work of separation of 0.33 J/m² for this one", "NaI ends, before relaxing and in one cell of its face, in NaI, NaI at 3.2 Å", "Ga ends, before relaxing and in one cell of its face, in Ga₄, Ga₄ at 2.2 Å"], "other_endings": [], "bonding": "shortest distance across 3.32 Å (Ga–I, the film's atom first); contacts within 1.17 times their covalent radii and 0.7 Å of both atoms' shortest: none", "structure": {"cell_A": [[4.512, 0.0, 0.0], [0.0, 22.56, 0.0], [0.0, 0.0, 44.8]], "symbols": "Na I Na I Na I Na I Na I Na I Na I Na I Na I Na I Na I Na I Na I Na I Na I Na I Na I Na I Na I Na I Na I Na I Na I Na I Na I Na I Na I Na I Na I Na I Ga Ga Ga Ga Ga Ga Ga Ga Ga Ga Ga Ga Ga Ga Ga Ga Ga Ga Ga Ga Ga Ga Ga Ga Ga Ga Ga Ga Ga Ga Ga Ga Ga Ga Ga Ga Ga Ga Ga Ga Ga Ga Ga Ga Ga Ga Ga Ga Ga Ga Ga Ga Ga Ga Ga Ga Ga Ga Ga Ga Ga Ga Ga Ga Ga Ga Ga Ga Ga Ga Ga Ga", "substrate_atoms": 60, "positions_from_the_learned_potential_A": [[2.26, 2.26, 7.37], [0.01, 22.56, 7.2], [0.01, 0.0, 10.41], [2.26, 2.26, 10.48], [2.26, 2.26, 13.63], [0.0, 0.0, 13.63], [0.0, 0.0, 16.82], [2.26, 2.26, 16.82], [2.26, 2.25, 19.95], [0.01, 0.0, 20.03], [0.03, 22.56, 23.19], [2.29, 2.26, 23.15], [2.26, 6.77, 7.37], [0.01, 4.51, 7.2], [0.01, 4.52, 10.41], [2.26, 6.77, 10.48], [2.26, 6.77, 13.63], [0.0, 4.51, 13.63], [0.0, 4.51, 16.82], [2.26, 6.77, 16.82], [2.27, 6.76, 19.98], [0.0, 4.51, 20.02], [4.51, 4.53, 23.17], [2.24, 6.76, 23.2], [2.26, 11.28, 7.37], [0.01, 9.02, 7.2], [0.01, 9.03, 10.41], [2.26, 11.28, 10.48], [2.26, 11.28, 13.63], [4.51, 9.02, 13.63], [4.51, 9.02, 16.82], [2.26, 11.28, 16.82], [2.26, 11.26, 19.96], [0.01, 9.01, 20.01], [4.51, 9.02, 23.17], [2.27, 11.26, 23.14], [2.26, 15.79, 7.37], [0.01, 13.53, 7.2], [0.01, 13.54, 10.41], [2.26, 15.79, 10.48], [2.26, 15.79, 13.63], [0.0, 13.54, 13.63], [0.0, 13.54, 16.82], [2.26, 15.79, 16.82], [2.26, 15.77, 19.96], [4.51, 13.53, 20.02], [0.01, 13.5, 23.19], [2.25, 15.78, 23.15], [2.26, 20.3, 7.37], [0.01, 18.05, 7.2], [0.01, 18.05, 10.41], [2.26, 20.3, 10.48], [2.26, 20.3, 13.63], [0.0, 18.05, 13.63], [0.0, 18.05, 16.82], [2.26, 20.3, 16.82], [2.27, 20.29, 19.95], [0.0, 18.05, 20.02], [4.5, 18.02, 23.19], [2.27, 20.3, 23.15], [3.39, 17.18, 37.6], [3.86, 12.17, 37.6], [1.13, 15.93, 37.6], [1.6, 13.42, 37.6], [3.16, 13.53, 35.35], [4.09, 15.83, 35.34], [0.91, 12.07, 35.34], [1.83, 17.28, 35.35], [3.24, 17.26, 33.13], [4.0, 12.1, 33.12], [0.99, 15.86, 33.12], [1.75, 13.49, 33.12], [3.29, 13.5, 30.93], [3.95, 15.87, 30.94], [1.04, 12.11, 30.92], [1.7, 17.27, 30.93], [3.17, 17.31, 28.72], [4.08, 12.11, 28.72], [0.91, 15.86, 28.74], [1.81, 13.55, 28.71], [3.34, 13.45, 26.48], [3.9, 15.94, 26.49], [1.08, 12.2, 26.45], [1.64, 17.19, 26.45], [3.39, 9.66, 37.6], [3.86, 4.65, 37.6], [1.13, 8.41, 37.6], [1.6, 5.9, 37.6], [3.16, 6.01, 35.35], [4.09, 8.31, 35.34], [0.91, 4.55, 35.34], [1.83, 9.76, 35.35], [3.24, 9.74, 33.13], [4.0, 4.58, 33.12], [0.99, 8.34, 33.12], [1.75, 5.97, 33.12], [3.29, 5.98, 30.9], [3.95, 8.35, 30.93], [1.04, 4.59, 30.94], [1.7, 9.74, 30.91], [3.17, 9.8, 28.7], [4.09, 4.56, 28.73], [0.91, 8.34, 28.71], [1.84, 6.03, 28.67], [3.41, 5.95, 26.42], [3.91, 8.45, 26.48], [1.12, 4.67, 26.48], [1.65, 9.72, 26.42], [3.39, 2.14, 37.6], [3.86, 19.69, 37.6], [1.13, 0.89, 37.6], [1.6, 20.94, 37.6], [3.16, 21.05, 35.35], [4.09, 0.79, 35.34], [0.91, 19.59, 35.34], [1.83, 2.25, 35.35], [3.24, 2.22, 33.13], [4.0, 19.62, 33.12], [0.99, 0.82, 33.12], [1.75, 21.01, 33.12], [3.29, 21.03, 30.93], [3.95, 0.84, 30.95], [1.04, 19.64, 30.94], [1.7, 2.22, 30.91], [3.14, 2.26, 28.67], [4.1, 19.62, 28.76], [0.88, 0.8, 28.74], [1.84, 21.06, 28.68], [3.4, 20.95, 26.44], [3.87, 0.91, 26.49], [1.11, 19.69, 26.47], [1.57, 2.16, 26.37]], "relaxed_positions_A": [[2.26, 2.26, 7.37], [0.01, 22.56, 7.2], [0.01, 0.0, 10.41], [2.26, 2.26, 10.48], [2.26, 2.26, 13.63], [0.0, 0.0, 13.63], [0.0, 0.0, 16.82], [2.26, 2.26, 16.82], [2.26, 2.26, 19.97], [0.0, 0.0, 20.0], [0.03, 22.56, 23.18], [2.28, 2.27, 23.15], [2.26, 6.77, 7.37], [0.01, 4.51, 7.2], [0.01, 4.52, 10.41], [2.26, 6.77, 10.48], [2.26, 6.77, 13.63], [0.0, 4.51, 13.63], [0.0, 4.51, 16.82], [2.26, 6.77, 16.82], [2.26, 6.76, 20.0], [0.0, 4.5, 20.0], [4.51, 4.54, 23.17], [2.25, 6.77, 23.16], [2.26, 11.28, 7.37], [0.01, 9.02, 7.2], [0.01, 9.03, 10.41], [2.26, 11.28, 10.48], [2.26, 11.28, 13.63], [4.51, 9.02, 13.63], [4.51, 9.02, 16.82], [2.26, 11.28, 16.82], [2.26, 11.27, 19.98], [0.0, 9.01, 19.99], [4.52, 9.02, 23.16], [2.27, 11.26, 23.12], [2.26, 15.79, 7.37], [0.01, 13.53, 7.2], [0.01, 13.54, 10.41], [2.26, 15.79, 10.48], [2.26, 15.79, 13.63], [0.0, 13.54, 13.63], [0.0, 13.54, 16.82], [2.26, 15.79, 16.82], [2.26, 15.78, 19.99], [4.51, 13.53, 19.99], [0.02, 13.5, 23.17], [2.25, 15.76, 23.14], [2.26, 20.3, 7.37], [0.01, 18.05, 7.2], [0.01, 18.05, 10.41], [2.26, 20.3, 10.48], [2.26, 20.3, 13.63], [0.0, 18.05, 13.63], [0.0, 18.05, 16.82], [2.26, 20.3, 16.82], [2.26, 20.3, 19.98], [0.0, 18.05, 20.0], [4.5, 18.01, 23.19], [2.27, 20.3, 23.14], [3.39, 17.18, 37.7], [3.86, 12.16, 37.7], [1.13, 15.92, 37.7], [1.6, 13.42, 37.7], [3.16, 13.53, 35.45], [4.09, 15.83, 35.44], [0.91, 12.06, 35.44], [1.83, 17.28, 35.45], [3.24, 17.25, 33.23], [4.0, 12.1, 33.23], [0.99, 15.86, 33.22], [1.75, 13.49, 33.23], [3.24, 13.51, 31.0], [4.0, 15.85, 31.02], [0.98, 12.09, 31.0], [1.75, 17.28, 31.01], [3.16, 17.32, 28.8], [4.1, 12.09, 28.78], [0.89, 15.86, 28.79], [1.83, 13.56, 28.78], [3.36, 13.44, 26.51], [3.89, 15.96, 26.51], [1.11, 12.2, 26.48], [1.63, 17.19, 26.5], [3.39, 9.66, 37.7], [3.86, 4.64, 37.7], [1.13, 8.4, 37.7], [1.6, 5.9, 37.7], [3.16, 6.01, 35.45], [4.09, 8.31, 35.44], [0.91, 4.54, 35.44], [1.83, 9.76, 35.45], [3.24, 9.73, 33.23], [4.0, 4.58, 33.23], [0.99, 8.34, 33.22], [1.75, 5.97, 33.23], [3.24, 6.0, 30.98], [4.01, 8.33, 31.0], [0.98, 4.58, 31.01], [1.75, 9.75, 30.99], [3.16, 9.8, 28.76], [4.1, 4.55, 28.78], [0.9, 8.32, 28.77], [1.84, 6.02, 28.74], [3.37, 5.92, 26.44], [3.88, 8.44, 26.51], [1.1, 4.67, 26.51], [1.62, 9.69, 26.46], [3.39, 2.14, 37.7], [3.86, 19.68, 37.7], [1.13, 0.88, 37.7], [1.6, 20.94, 37.7], [3.16, 21.05, 35.45], [4.09, 0.79, 35.44], [0.91, 19.58, 35.44], [1.83, 2.24, 35.45], [3.24, 2.21, 33.23], [4.0, 19.62, 33.23], [0.99, 0.82, 33.22], [1.75, 21.01, 33.23], [3.25, 21.05, 31.01], [4.01, 0.82, 31.03], [0.99, 19.61, 31.02], [1.75, 2.24, 30.99], [3.14, 2.26, 28.75], [4.11, 19.61, 28.82], [0.88, 0.8, 28.8], [1.84, 21.07, 28.77], [3.38, 20.95, 26.49], [3.89, 0.92, 26.54], [1.11, 19.71, 26.51], [1.61, 2.15, 26.4]], "largest_force_eV_per_A": 0.012}, "run_times": ["structure search with the learned potential PET-MAD and D3 (132 atoms): 131 s on 16 vCPUs (AMD EPYC).", "r²SCAN+rVV10 potentials and edges of a bulk crystal in our DFT code (2 atoms): 7 s on 16 vCPUs (Intel Xeon).", "HSE06 band edges of a bulk crystal in our DFT code (2 atoms): 5 s on 16 vCPUs (AMD EPYC).", "r²SCAN+rVV10 relaxation of a slab in our DFT code, 3 runs (60 to 132 atoms): 68 to 493 s each on 16 vCPUs (AMD EPYC).", "r²SCAN+rVV10 single point of a slab in our DFT code (132 atoms): 275 s on 60 vCPUs (Intel Xeon).", "r²SCAN+rVV10 single point of a slab in our DFT code, 2 runs (60 to 72 atoms): 99 to 127 s each on 16 vCPUs (AMD EPYC)."]}